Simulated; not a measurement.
{"series": "The size of Ir on a site of Ga in crystals with a gap, at the charge -1", "what_changes": "the host", "about": "These values are gathered from the members' own records, and the series may have further members that aren't given here. A pair of members is compared in the methods that have both. The methods disagree on it if two put it in opposite orders, each by more than any stated margin, and it's otherwise too close to tell if one is within that margin. Signs are counted likewise. A percentage is null where the mean size is within the margin. Agreement between methods doesn't show that they're right.", "quantities": [{"quantity": "the relaxation volume with the Fermi level tied to the valence band's edge, in Å³", "methods_and_checks": ["Plane-wave PAW DFT, from supercells' stresses, with each method on its own lattice. Against measurements, and as a share of their mean size, HSE06 missed the volumes of 12 dopants in Si, Ge, GaAs and diamond by 20% on average, the pressure shifts of 16 levels in Si, Ge, GaAs and InP by 19%, and the traceless dipoles of 6 defects in Si and diamond by 26%, with every clear sign right. Most of those levels' shifts are largely the band's own. No other host was checked, and so no oxide or nitride."], "members": [{"member": "zinc-blende GaAs", "HSE06": -1.1, "DD-r²SCAN": -0.7, "r²SCAN": -0.6}, {"member": "zinc-blende GaP", "HSE06": -3.2, "DD-r²SCAN": -2.9, "r²SCAN": -3.1}], "agreement": {"margin": 0.7, "all methods": {"on_each_member's_sign": {"agree": 1, "disagree": 0, "too_close_to_tell": 1}, "on_each_pair's_order": {"agree": 1, "disagree": 0}}, "DD-r²SCAN against HSE06": {"on_each_member's_sign": {"agree": 1, "disagree": 0, "too_close_to_tell": 1}, "on_each_pair's_order": {"agree": 1, "disagree": 0}, "mean_difference": 0.35, "mean_absolute_difference_as_percent_of_the_mean_size": 16.3, "mean_absolute_difference_in_changes_between_members_as_percent_of_their_mean_size": 4.8}, "r²SCAN against HSE06": {"on_each_member's_sign": {"agree": 1, "disagree": 0, "too_close_to_tell": 1}, "on_each_pair's_order": {"agree": 1, "disagree": 0}, "mean_difference": 0.3, "mean_absolute_difference_as_percent_of_the_mean_size": 14.0, "mean_absolute_difference_in_changes_between_members_as_percent_of_their_mean_size": 19.0}}}]}